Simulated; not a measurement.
{"formula": "Ra2HgSn", "space_group": "Fm-3m", "property": "effective masses", "method": {"name": "r²SCAN without spin–orbit coupling or phonons, as the bare bands' conductivity masses, averaged over each edge's carriers at 300 K", "program": "The DFT code and BoltzTraP2 26.3.1", "known_error": "In our tests against HSE06 with spin–orbit coupling, r²SCAN's mean masses were 8% off for the electrons of 12 semiconductors and 13% off for the holes of nine, which were mostly too light."}, "notes": ["The distance to the next band is the least at one k-point, among the states within 0.1 eV of the edge.", "Spin–orbit coupling on its heavy atoms can change the masses markedly.", "Coordinates of k are in the reciprocal axes of the conventional cell.", "The remaining notes are on the crystal's structure and ground state.", "Nearly all the compounds of Ra from which the hull is built are copies of like elements' compounds, so a missing competing phase is likelier than usual."], "caution": "The crystal's structure or ground state is in some doubt; see the notes after the results.", "structure": {"cell": {"a": 8.677}, "sites": [["Ra", "8c", 0.25, 0.25, 0.25], ["Hg", "4a", 0, 0, 0], ["Sn", "4b", 0.5, 0.5, 0.5]], "relaxed_in": "r²SCAN", "starting_structure": "a guess, made by putting other elements into another crystal's structure, with its cell estimated from like compounds, by learned potentials and a fit to DFT's volumes"}, "values": {"electron_mass_mₑ": 0.13, "electron_density_of_states_mass_mₑ": 0.76, "effective_density_of_conduction_states_at_300_K_per_cm3": 1.6e+19, "conduction_bottom_at": "near k = (0.43, 0, 0)", "distance_to_the_next_conduction_band_eV": 0.96, "hole_mass_mₑ": 0.77, "hole_density_of_states_mass_mₑ": 2.6, "effective_density_of_valence_states_at_300_K_per_cm3": 1e+20, "valence_top_at": "W", "distance_to_the_next_valence_band_eV": 0.51}, "ground_state": {"method": "r²SCAN", "program": "dft", "energy_above_hull_meV_per_atom": 0, "magnetic_order": "none"}, "notes_on_the_results": {"notes": ["The remaining notes are on the crystal's structure and ground state.", "In r²SCAN, a gap as narrow as this crystal's is often half the real one, or less."]}, "run_times": {"this_property": ["r²SCAN single point with band energies, 6 runs (4 atoms, 5×5×5 k-mesh): from 9 s (bands at 20 k-points) to 57 s (bands at 320 k-points) on 4 vCPUs (Intel Xeon), summing to 3.5 min.", "BoltzTraP2, band interpolation and Boltzmann transport (4 atoms, 6 bands, 608 irreducible k-points): 22 s on 4 vCPUs (AMD EPYC).", "Together these used 16 vCPU-minutes."]}}